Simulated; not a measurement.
{"formula": "GaGeI3", "space_group": "Cmcm", "property": "Bader charges", "method": {"name": "r²SCAN+rVV10, with Bader's analysis of the density", "program": "our DFT code", "known_error": "In our tests on over 100 crystals, our DFT code's and VASP's mean charges of an element differed by 0.01 e in the median, and by about 0.3 e at most, in perchlorates, where our DFT code's match a calculation with all the electrons."}, "notes": ["A Bader charge is not an oxidation state: in a salt it's usually smaller, and in an alloy it also counts how the atoms share the space.", "Our own script averages the atoms' charges, and gives any maximum of the density on a bond between two like atoms of a non-metal or metalloid to those atoms.", "The values leave out spin–orbit coupling.", "The remaining notes are on the crystal's structure and ground state.", "The gap of a halide in r²SCAN+rVV10 is typically 25 to 35% too narrow, by our tests."], "caution": "The crystal's structure or ground state is in some doubt; see the notes after the results.", "values": {"mean_charges_e": {"Ga": 0.59, "Ge": 0.75, "I": -0.45}, "mean_basin_volumes_Å3": {"Ga": 24.2, "Ge": 19.2, "I": 41.6}}, "structure": {"cell": {"a": 4.308, "b": 14.09, "c": 11.082}, "sites": [["Ga", "4c", 0, 0.2539, 0.25], ["Ge", "4a", 0, 0, 0], ["I", "4c", 0, 0.9221, 0.25], ["I", "8f", 0, 0.3605, 0.5606]], "relaxed_in": "r²SCAN+rVV10", "starting_structure": "a guess, made by putting other elements into a known structure and scaling its cell"}, "ground_state": {"method": "r²SCAN+rVV10", "program": "our DFT code", "energy_above_hull_meV_per_atom": 155, "magnetic_order": "none"}, "notes_on_the_results": {"notes": ["The remaining notes are on the crystal's structure and ground state.", "Another structure of this formula, one built by analogy in space group Pnma, lies 7 meV per atom below the crystal."]}, "run_times": {"this_property": ["Our DFT code, r²SCAN+rVV10 single point with Bader charges (10 atoms, 108 k-points): 40 s on 4 vCPUs (Intel Xeon)."]}}